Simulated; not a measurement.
{"film": "amorphous Ga–Zn oxide (Ga:Zn = 1:5)", "defect": "one H in an oxygen vacancy", "series": "Single H atoms in oxygen vacancies in amorphous Ga–Zn oxide (Ga:Zn = 1:5), from site to site", "method": "Plane-wave PAW DFT in our DFT code, at the one k-point (¼, ¼, ¼) and at the film's own fixed lattice. r²SCAN found the structures, with the middle of a smooth cutoff at 330 eV in the searches and then at 540 eV. HSE06, DD-PBE0 and HISS are single points at those structures, at 510 eV. DD-PBE0 has 1/ε∞ = 0.288 of exact exchange, by the film's calculated ε∞, and HISS is a double range-separated hybrid. An even number of electrons was relaxed without spin, and then tested for a lower magnetic state in r²SCAN, but in the hybrids only at saddles with a narrow gap. \"HSE06, relaxed\" is no single point, but has each structure converged again in HSE06. At each charge DFT relaxed starting structures about the site, and for a full shell that stayed there a learned potential proposed more. The lowest form at the site was taken, which needn't be the lowest in the cell. Where hops were searched, it then settled, step by step, into any lower minimum that it reaches with its electrons kept, either over less than 0.2 eV or, if that minimum is no hop away, by a way no higher than its lowest hop. Values are for the settled form unless they say otherwise. Only forms with the H on metal were searched, and a hydroxyl beside trapped electrons may lie lower. Further electrons count as the defect's if a metal within 4.2 Å of the H has a good share of them, so their trap may be a new bond beside it. Some starts at −1 moved metals or an O by 1 to 3 Å to make room for one, and how fast such a form arises is unknown. The learned potential followed up only the first round of those starts, and only where that gave a new or lower form. A hop moves an O or H by over 1.5 Å to another site, or changes what an H is bonded to. It keeps any trapped electrons at every minimum and saddle on its way, and in r²SCAN has a barrier back of at least 0.15 eV. Its barrier is r²SCAN's highest saddle over the start, with no zero-point energy or correction for images. Where it has several, those within 0.1 eV of that one were tested too, and some lower ones, as where its prefactor is large. Its rate adds the waiting time over any of them that lengthens the wait by a quarter or more in some method. An untested one may still be the slowest. A rate is along that one way, and counts no time in any minimum but the start. A hop's end may fall further. A single hop may be undone, so these aren't the activation energies of diffusion. Climbing-image nudged elastic bands (NEBs) ran towards the likeliest neighbouring minima. A saddle was sought at each hump, and any that converged was relaxed down both sides, until saddles, or NEBs with no hump, joined the two ends, or a few rounds had run. The lowest hops found are given, with each sort of end in turn. Rates are from harmonic transition-state theory with quantum modes and no thermal expansion, times Skodje and Truhlar's tunnelling factor for a parabolic barrier. A prefactor is one saddle's rate divided by exp(−barrier/kT), so it includes the zero-point energy, which the barrier leaves out. Every method's rate has r²SCAN's prefactor, in which any other mode within 15 cm⁻¹ of zero counts as 15. The modes are the whole cell's, at the lower cutoff. Structures and charges are r²SCAN's. In, Ga and Zn count as bonded to O within 2.65, 2.35 and 2.5 Å, and to H within 2.45, 2.2 and 2.25. A bond to O is broken or made if it passes that by 0.15 Å on both sides. Coordinates are in Å from the O, the vacant site, the H or the middle of two H.", "film's_making": "The film is modelled by 7 cubic, periodic and stoichiometric cells of 150 atoms, with no surface and no hydrogen of their own. A learned potential cooled each from a melt, at 30 K/ps from 1,900 to 700 K, at no pressure. Most compositions were cooled more slowly, but those like this one then tend to crystallise. 1 more of this film's cells was dropped for beginning to crystallise. r²SCAN relaxed the cells to zero pressure, though a cube keeps a shear stress of about 1 GPa, and aged them: it put a vacancy (neutral, and +2) or a proton at each O, or a hydride beside each metal atom, relaxed, undid that and relaxed again, and kept any form that was over 0.04 eV lower with no O–O or metal–metal bond. A wider search can still find lower ones. A sputtered or ALD film isn't made so, and its structure may differ.", "known_errors": "At 34 sites r²SCAN's search was repeated with twice the effort and another seed. Of their 50 lowest barriers, 37 stayed within 0.05 eV. The rest moved by a median of 24%, and three several-fold, mostly as the defect began in another form. At the full cutoff and with opposite finite differences, 12 hops' r²SCAN prefactors moved by 0.08 of a decade (root mean square; 20%), but the harmonic approximation itself wasn't tested. Converged again in cells eight times as large, in r²SCAN at the lower cutoff, 61 barriers moved by 0.10 eV (root mean square; 12% of their mean), and most where the defect rearranges the film widely. Nine more had saddles whose filled level lay over r²SCAN's conduction edge or within 0.3 eV of it, and at least four of those ionised. Even with their electrons kept at the defect, the nine fell by 25% on average (17% in HSE06 at those structures), and two by over 75%. At the same structures, 31 r²SCAN barriers differed in VASP by 0.05 eV (root mean square; 6%). Against the RPA at the same structures, 36 barriers of defects with H were on average 12% lower in r²SCAN, and 7 to 8% in HSE06 and DD-PBE0, while HISS's scattered by 12%. For 24 of bare vacancies, the root mean square difference was 5% in HSE06 and DD-PBE0, 10% in r²SCAN and 14% in HISS.", "lab_check": "We found no measured barrier or rate that is known to be this defect's, so these values are unchecked. Models of films' anneals and transistors' drift that were built on like calculations have missed their tests against measurements.", "cell": {"atoms": "Ga12 Zn60 O78", "side_Å": 12.46, "film's_density_g/cm³": 5.27}, "site": "cell 4, site 141 (GaZn2), an O that was chosen at random, apart from its cell's others", "charges": [{"charge": "+1", "start": {"vacant_O_site_in_the_perfect_film": {"its_metals_(and_how_many_O_each_has)": "Ga at 1.81 Å (4 O), Zn at 1.86 Å (4 O), Zn at 1.92 Å (4 O)", "Bader_charge_e": -1.28, "electron's_potential_energy_over_the_mean_at_O_eV": 0.3}, "hydrogen_is": "H on metal", "hydrogen": [{"nearest_O_Å": 2.571, "its_metals": "Zn at 1.62 Å (3 O), Zn at 1.68 Å (3 O)", "Bader_charge_e": -0.41}]}, "search": "36 relaxations at neighbouring places, 31 NEBs and 31 saddles", "ionising": "It can give electrons to the conduction band, as it becomes a hydroxyl. In r²SCAN the lowest such way found has its top 2.30 eV over the start. That is only an upper bound, and has no rate, since the band lies well over its true edge at this k-point.", "hops": [{"hop": "H moves among the metals", "saddles_on_the_way": 1, "H_moves_Å": [2.78], "film's_change": {"furthest_move": "Zn by 0.60 Å", "move_over_0.5_Å": "2 Zn", "bonds_made": "1 Zn–O"}, "saddle": {"its_unstable_mode_moves_most": "H", "hydrogen": [{"nearest_O_Å": 2.327, "its_metals": "Zn at 1.57 Å (3 O), Zn at 2.20 Å (4 O)", "Bader_charge_e": -0.38}], "atoms_within_3.5_Å_of_the_moving_H_xyz": "H 0.00 0.00 0.00; Zn 1.55 -0.19 0.13; Zn -0.32 -0.87 1.99; O -1.37 1.67 -0.87; O 1.14 -1.86 1.33; Zn -2.61 0.38 0.14; O -2.19 -1.48 -0.42; O -1.95 0.23 1.98; Zn -1.22 -1.58 -1.94; O 2.61 0.65 -1.37; O 2.91 0.41 1.46; Ga -1.41 1.41 -2.67; Zn 1.67 2.25 -1.95; Zn -1.36 1.92 2.48", "imaginary_wavenumber_cm⁻¹": 254}, "end": {"hydrogen_is": "H on metal", "hydrogen": [{"nearest_O_Å": 2.562, "its_metals": "Zn at 1.66 Å (3 O), Zn at 1.84 Å (4 O)", "Bader_charge_e": -0.44}]}, "end_over_the_start_eV": {"r²SCAN": 0.51, "HSE06": 0.56, "DD-PBE0": 0.56, "HISS": 0.61, "HSE06, relaxed": 0.55}, "barrier_eV": {"r²SCAN": 0.68, "HSE06": 0.72, "DD-PBE0": 0.72, "HISS": 0.75, "HSE06, relaxed": 0.72}, "barrier's_range_across_methods": {"eV": 0.07, "percent_of_their_mean": 10}, "zero-point_change_eV": -0.02, "rates": {"100 °C": {"prefactor_THz": 11.0, "log10_of_the_rate_per_second": {"r²SCAN": 3.8, "HSE06": 3.3, "DD-PBE0": 3.3, "HISS": 2.9, "HSE06, relaxed": 3.4}, "range_in_decades": 1.0, "H's_rate_over_D's": 1.4}, "250 °C": {"prefactor_THz": 10.0, "log10_of_the_rate_per_second": {"r²SCAN": 6.4, "HSE06": 6.1, "DD-PBE0": 6.1, "HISS": 5.8, "HSE06, relaxed": 6.1}, "range_in_decades": 0.7, "H's_rate_over_D's": 1.3}, "400 °C": {"prefactor_THz": 10.0, "log10_of_the_rate_per_second": {"r²SCAN": 7.9, "HSE06": 7.6, "DD-PBE0": 7.6, "HISS": 7.4, "HSE06, relaxed": 7.6}, "range_in_decades": 0.5, "H's_rate_over_D's": 1.3}}}, {"hop": "H moves among the metals", "saddles_on_the_way": 1, "H_moves_Å": [2.52], "film's_change": {"furthest_move": "Zn by 0.90 Å", "move_over_0.5_Å": "3 Zn and 1 O", "bonds_broken": "1 Zn–O", "bonds_made": "1 Zn–O"}, "saddle": {"its_unstable_mode_moves_most": "H", "hydrogen": [{"nearest_O_Å": 2.814, "its_metals": "Zn at 1.59 Å (3 O)", "Bader_charge_e": -0.39}], "atoms_within_3.5_Å_of_the_moving_H_xyz": "H 0.00 0.00 0.00; Zn 0.13 1.08 1.16; O -0.82 0.16 2.69; O 0.84 2.71 -0.05; Zn 0.71 -2.63 -0.86; Zn -3.03 0.32 -0.63; O -2.35 -0.74 -1.95; O 0.52 -1.69 -2.63; Zn -0.80 -0.41 -3.17; Zn 3.36 -0.41 -0.24; O -1.12 -3.22 -0.22; O 0.51 -2.47 2.34", "imaginary_wavenumber_cm⁻¹": 138}, "end": {"hydrogen_is": "H on metal", "hydrogen": [{"nearest_O_Å": 2.765, "its_metals": "Zn at 1.69 Å (3 O), Zn at 1.75 Å (3 O)", "Bader_charge_e": -0.43}]}, "end_over_the_start_eV": {"r²SCAN": 0.48, "HSE06": 0.51, "DD-PBE0": 0.52, "HISS": 0.57, "HSE06, relaxed": 0.5}, "barrier_eV": {"r²SCAN": 0.79, "HSE06": 0.84, "DD-PBE0": 0.86, "HISS": 0.91, "HSE06, relaxed": 0.84}, "barrier's_range_across_methods": {"eV": 0.12, "percent_of_their_mean": 15}, "zero-point_change_eV": -0.04, "rates": {"100 °C": {"prefactor_THz": 36.0, "log10_of_the_rate_per_second": {"r²SCAN": 2.9, "HSE06": 2.2, "DD-PBE0": 1.9, "HISS": 1.2, "HSE06, relaxed": 2.2}, "range_in_decades": 1.7, "H's_rate_over_D's": 1.4}, "250 °C": {"prefactor_THz": 31.0, "log10_of_the_rate_per_second": {"r²SCAN": 5.9, "HSE06": 5.4, "DD-PBE0": 5.2, "HISS": 4.7, "HSE06, relaxed": 5.4}, "range_in_decades": 1.2, "H's_rate_over_D's": 1.3}, "400 °C": {"prefactor_THz": 29.0, "log10_of_the_rate_per_second": {"r²SCAN": 7.5, "HSE06": 7.2, "DD-PBE0": 7.0, "HISS": 6.6, "HSE06, relaxed": 7.1}, "range_in_decades": 0.9, "H's_rate_over_D's": 1.2}}}, {"hop": "from H on metal to a hydroxyl", "saddles_on_the_way": 1, "H_moves_Å": [2.32], "film's_change": {"furthest_move": "Zn by 0.81 Å", "move_over_0.5_Å": "3 Zn", "bonds_broken": "3 Zn–O", "bonds_made": "1 Zn–O"}, "saddle": {"its_unstable_mode_moves_most": "H", "hydrogen": [{"nearest_O_Å": 1.501, "its_metals": "Zn at 1.66 Å (2 O), Zn at 1.74 Å (2 O)", "Bader_charge_e": -0.08}], "atoms_within_3.5_Å_of_the_moving_H_xyz": "H 0.00 0.00 0.00; O 0.16 -0.39 1.44; Zn 0.87 1.37 -0.35; Zn -1.10 -0.09 -1.34; Zn -1.03 0.73 2.33; O -2.80 0.11 -0.55; O 2.00 1.93 1.29; Ga 1.02 -1.70 2.36; O -1.15 -1.05 -2.97; O 1.98 2.41 -1.47; O 1.65 -2.86 1.09", "imaginary_wavenumber_cm⁻¹": 823}, "end": {"hydrogen_is": "a hydroxyl", "hydrogen": [{"nearest_O_Å": 0.977, "next_O_Å": 2.88, "between_those_O_Å": 2.86, "nearest_O's_metals": "Ga at 1.86 Å (4 O), Zn at 1.92 Å (4 O)", "Bader_charge_e": 0.54}], "trapped_electrons": {"of_the_highest_filled_level": "Zn with 2 O has 20% (and gains 0.67 e), Zn with 2 O has 17% (and gains 0.51 e)", "closest_of_those_metals": "Zn–Zn at 2.43 Å, against 3.00 in the perfect film"}}, "end_over_the_start_eV": {"r²SCAN": 0.26, "HSE06": 0.21, "DD-PBE0": 0.23, "HISS": 0.28, "HSE06, relaxed": 0.19}, "barrier_eV": {"r²SCAN": 1.07, "HSE06": 1.12, "DD-PBE0": 1.16, "HISS": 1.26, "HSE06, relaxed": 1.11}, "barrier's_range_across_methods": {"eV": 0.2, "percent_of_their_mean": 17}, "zero-point_change_eV": -0.05, "rates": {"100 °C": {"prefactor_THz": 56.0, "log10_of_the_rate_per_second": {"r²SCAN": -0.7, "HSE06": -1.4, "DD-PBE0": -1.9, "HISS": -3.3, "HSE06, relaxed": -1.3}, "range_in_decades": 2.6, "H's_rate_over_D's": 2.2}, "250 °C": {"prefactor_THz": 34.0, "log10_of_the_rate_per_second": {"r²SCAN": 3.2, "HSE06": 2.8, "DD-PBE0": 2.3, "HISS": 1.4, "HSE06, relaxed": 2.8}, "range_in_decades": 1.9, "H's_rate_over_D's": 1.8}, "400 °C": {"prefactor_THz": 27.0, "log10_of_the_rate_per_second": {"r²SCAN": 5.4, "HSE06": 5.1, "DD-PBE0": 4.7, "HISS": 4.0, "HSE06, relaxed": 5.1}, "range_in_decades": 1.5, "H's_rate_over_D's": 1.6}}}]}], "note_on_the_runs": "A run of rough relaxations has up to four, with the time of all and the steps of the longest.", "run_times": ["rough r²SCAN relaxations of a search, in our DFT code, 9 runs (150 atoms): 311 to 761 s each on 4 vCPUs (AMD EPYC, Intel Xeon).", "rough r²SCAN bands, with their saddles and descents, in our DFT code, 19 runs (150 atoms): 187 to 1,981 s each on 8 vCPUs (AMD EPYC, Intel Xeon).", "rough r²SCAN bands, with their saddles and descents, in our DFT code, 12 runs (150 atoms): 150 to 3,654 s each on 4 vCPUs (AMD EPYC, Intel Xeon).", "r²SCAN saddle search and single point, in our DFT code, 4 runs (150 atoms): 228 to 872 s each on 8 vCPUs (Intel Xeon).", "single points in HSE06, DD-PBE0, HISS, with the search for lower states, in our DFT code, 6 runs (150 atoms): 35 to 50 s each on one H100.", "HSE06 saddle search and single point, in our DFT code, 3 runs (150 atoms): 25 to 26 s each on one H100.", "r²SCAN relaxation and single point, in our DFT code, 3 runs (150 atoms): 194 to 403 s each on 8 vCPUs (Intel Xeon).", "HSE06 relaxation and single point, in our DFT code, 3 runs (150 atoms): 23 to 24 s each on one H100.", "the whole cell's rough r²SCAN force constants, by finite differences, in our DFT code, 4 runs (150 atoms): 141 to 203 s each on one H100."]}